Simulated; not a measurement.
{"property": "local vibrational modes of a defect", "host": "hafnon, HfSiO₄", "formula": "HfSiO4", "defect": "Si on a site of Hf", "symbol": "Si_Hf", "charge": "-2", "space_group_of_the_host": "I4_1/amd", "series": ["Local modes of an atom on a site of Hf in hafnon, HfSiO₄", "Local modes of Si_Hf in hafnon, HfSiO₄, by charge", "Local modes of Si_Hf(-2) across hosts"], "method": "Every value is calculated by DFT, and not measured, in the plane-wave PAW program VASP 6.6.1, and is in the meta-GGA r²SCAN unless it's under another method's name. The cell has 96 sites, on the lattice of r²SCAN in our DFT code, with one mean-value k-point, a cutoff of 500 eV and the PAW files Hf_sv_GW, O_GW_new and Si. Its charge has a uniform background, and its forces no correction for that. Each run began with a rough one in PBEsol, from neutral atoms, whose mismatch in charge can set off a BRMIX warning there. The form and spin that it starts from were the lowest at this charge in HSE06, in a search of many sites, shapes and spins in our DFT code, on an earlier build, in which this charge is stable for some Fermi levels. That leaves out states whose carrier spreads into the host's bands. Such a search misses a lower form in about 4% of cases. r²SCAN relaxed that start, and moved the light atom (Si#1) by ±0.02 Å along three axes. The other force constants began as the perfect supercell's in r²SCAN, with guessed springs for new bonds. Those that a local mode needs were then calculated, by further moves along it, until at least 95% of it lay along calculated moves. That analysis is by our own code. To compare methods, the screened hybrid HSE06 and the GGAs PBEsol and RPBE were each set to relax the defect in that cell, and to move one light atom there along its stiffest axis. All keep that one lattice. Each method's own would change its values. There is no dispersion term, spin–orbit coupling, temperature or zero-point expansion of the lattice.", "lab_check": "For modes of heavier atoms, r²SCAN passed a check against 45 measured lines in semiconductors, with none in an oxide. It found no mode for one. Its harmonic values of the rest were 2.0% off on average and 9% at worst, and its changes between defects in one host were 8% off, with the right sign in 269 of the 270 that were over 3%. HSE06 was about 2% off, and PBEsol and RPBE 3 to 4% too low. Over both H and heavier atoms, 45 isotope shifts were 4.6% off. Most of the measured lines were read in abstracts, reviews and tables, and no mode in a gap of the host's bands was among them.", "known_error": "In 95 defects in oxides, nitrides and other crystals with wide gaps, a cell of about twice this size changed local modes by 0.5% on average and 2.6% at most, but for one that relaxed otherwise. A 2×2×2 k-mesh changed those of about 120 defects by 0.2% on average and 3% at most. Harder PAW files at 950 eV changed 115 defects' modes by 0.5% on average and 7% at most. Moving every atom changed three defects' by at most 0.2%. A mode near a band's edge can count as local in one cell and not in another, and one can be missed if it's weakly localised, above all in a gap, or if it lies mostly on a displaced neighbour. Under 1,000 cm⁻¹ HSE06's values, which come from its forces, are now and then rough. ", "definitions": "A local mode here lies outside the perfect crystal's phonon bands (over 1% above their top, or in a gap and 2.5% clear of them), and has at least 30% of its kinetic energy on the light atoms and their neighbours. The defect's other atoms may have modes of their own, which are given apart, and only where they were calculated and lie over 2% above the bands. The point group is that of the atoms within about 3 Å of the defect, to 0.05 Å. Modes that it makes degenerate are given as one, at their mean, since the cell's shape and its k-points can split them, and can lower the point group too. Wavenumbers are harmonic unless they're called anharmonic, and are for each element's commonest isotope. Whether a mode shows in infrared absorption or Raman scattering isn't calculated. A light atom's force constants and own wavenumbers are with every other atom held, along its three principal axes, and aren't lines of a spectrum. Its quartiles are those of the wavenumbers among which its kinetic energy along that axis is shared once all atoms move. Inside the host's bands these are rough, since they rest mostly on the perfect crystal's force constants, and are no sharp lines. A small v is a vacancy.", "notes": ["PBEsol has no values, as by our test it relaxed to another structure, or put the unpaired electrons elsewhere.", "RPBE has no values, as by our test it relaxed to another structure, or put the unpaired electrons elsewhere."], "structure_in_r²SCAN": {"shape": "One Si lies 0.40 Å from an 8-fold site of Hf, with 3 O at 1.87 to 2.10 Å.", "point_group": "C1", "atoms_Å": {"Si#1": "0.000 0.000 0.000", "O#2": "1.814 0.091 0.456", "O#3": "-0.133 -1.866 -0.292", "O#4": "0.931 0.164 -1.878"}, "largest_force_left_eV/Å": 0.007}, "electrons_in_r²SCAN": {"net_spin_μB": 0, "least_gap_within_one_spin_at_the_k_point_eV": 2.33, "energies_of_other_net_spins_above_it_unrelaxed_eV": {"2 μB": 2.66}}, "top_of_the_host's_phonon_bands_in_r²SCAN": "1117 cm⁻¹, from the force constants of a perfect cell of 180 sites. Those lack the long-range field of the longest longitudinal optical waves, which may lie higher, or in a gap. Without that field a gap among the optical bands can also close, and a mode in it then isn't listed.", "local_modes": "In r²SCAN none was found about Si#1, whose motion is shared among the host's own modes, or only weakly localised.", "light_atoms_in_r²SCAN": [{"atom": "Si#1", "neighbours_Å": {"O#2": 1.873, "O#3": 1.893, "O#4": 2.102}, "principal_axes": [{"axis": "-0.89 0.47 0.00", "force_constant_eV/Å²": 10.8, "own_wavenumber_cm⁻¹": 325, "quartiles_cm⁻¹": [210, 290, 370]}, {"axis": "0.40 0.75 0.52", "force_constant_eV/Å²": 9.09, "own_wavenumber_cm⁻¹": 297, "quartiles_cm⁻¹": [210, 250, 320]}, {"axis": "0.24 0.46 -0.85", "force_constant_eV/Å²": 7.04, "own_wavenumber_cm⁻¹": 262, "quartiles_cm⁻¹": [150, 210, 270]}]}], "own_wavenumber_of_Si#1_along_its_stiffest_axis": {"by_method_cm⁻¹": {"r²SCAN": 325, "HSE06": 317}, "methods'_range_as_%_of_their_mean": 2.5}, "bonds_by_method_Å": {"mean from Si#1 to O#2 and O#3": {"r²SCAN": 1.883, "HSE06": 1.898}}, "host_crystal": {"primitive_cell_Å": ["3.2906 3.2906 2.9854", "-3.2906 -3.2906 2.9854", "3.2906 -3.2906 -2.9854"], "supercell_matrices": {"96 sites": [[-2, 0, 0], [0, 0, -2], [-2, -2, -2]]}}, "run_times": ["r²SCAN relaxation, force constants and local modes, in VASP, in the small cell (96 atoms): 1,719 s on 16 vCPUs (Intel Xeon).", "HSE06 relaxation and displacements, in VASP, in the small cell (96 atoms): 3,005 s on 32 vCPUs (AMD EPYC).", "PBEsol relaxation and displacements, in VASP, in the small cell (96 atoms): 1,226 s on 16 vCPUs (AMD EPYC).", "RPBE relaxation and displacements, in VASP, in the small cell (96 atoms): 737 s on 16 vCPUs (AMD EPYC).", "r²SCAN single point at another spin, in VASP, in the small cell (96 atoms): 223 s on 16 vCPUs (AMD EPYC)."]}